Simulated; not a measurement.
{"formula": "BaAgIn5", "space_group": "P4/mmm", "property": "Bader charges", "method": {"name": "r²SCAN, with Bader's analysis of the density", "program": "our DFT code", "known_error": "In our tests on over 100 crystals, our DFT code's and VASP's mean charges of an element differed by 0.01 e in the median, and by about 0.3 e at most, in perchlorates, where our DFT code's match a calculation with all the electrons."}, "notes": ["Sites are numbered by element in the order of the structure's list, and are given only where an element's atoms differ by 0.05 e or more.", "A Bader charge is not an oxidation state: in a salt it's usually smaller, and in an alloy it also counts how the atoms share the space.", "Our own script averages the atoms' charges, and gives any maximum of the density on a bond between two like atoms of a non-metal or metalloid to those atoms.", "Electrons between the atoms, as in an electride, count as an atom's unless the density has a maximum there."], "values": {"mean_charges_e": {"Ba": 1.04, "Ag": -0.58, "In": -0.09}, "charges_of_unlike_sites_e": {"In1": -0.31, "In2": -0.04}, "mean_basin_volumes_Å3": {"Ba": 26.0, "Ag": 23.0, "In": 29.1}}, "structure": {"cell": {"a": 4.977, "c": 7.863}, "sites": [["Ba", "1a", 0, 0, 0], ["Ag", "1b", 0, 0, 0.5], ["In", "1c", 0.5, 0.5, 0], ["In", "4i", 0, 0.5, 0.3052]], "relaxed_in": "r²SCAN", "starting_structure": "a guess, made by putting other elements into a known structure and scaling its cell"}, "ground_state": {"method": "r²SCAN", "program": "our DFT code", "energy_above_hull_meV_per_atom": 142, "magnetic_order": "none"}, "run_times": {"this_property": ["Our DFT code, r²SCAN single point with Bader charges (7 atoms, 490 k-points): 21 s on 4 vCPUs (AMD EPYC)."]}}